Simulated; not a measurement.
{"formula": "Pd2O2F3", "space_group": "C2/c", "property": "plasma frequency and Fermi velocity", "method": {"name": "r²SCAN", "program": "The DFT code and BoltzTraP2 26.3.1", "known_error": "In our tests on 28 metals, its plasma frequencies missed the measured ones by 13% in the median and were mostly too high, most of all in the magnets Fe and FeSn, at 1.7 and 2.6 times the measured."}, "notes": ["BoltzTraP2 interpolated the bands from 1358 irreducible k-points. The sums over the Fermi surface are at 300 K, without spin–orbit coupling. The plasma frequency is Drude's, unscreened. All electrons are taken to have one mean free path λ, which isn't calculated. Correlations that make electrons heavier are left out.", "These are the figures of the magnetic order that is given, and can change much with that order.", "The remaining notes are on the crystal's structure and ground state.", "Without a U, r²SCAN can turn an insulating oxide or halide with moments into a metal.", "r²SCAN can give a metal moments that are too large, or that the real one lacks, and can choose the wrong order."], "caution": "Some of these results are doubtful; see the notes after them.", "values": {"plasma_frequency_eV": 1.47, "rms_fermi_velocity_1e5_m_per_s": 2.24, "resistivity_times_mean_free_path_1e-16_ohm_m2": 54.9, "lowest_plasma_frequency_eV": 0.25, "highest_plasma_frequency_eV": 1.83, "resistivity_times_mean_free_path_along_best_axis_1e-16_ohm_m2": 35.2, "resistivity_times_mean_free_path_along_worst_axis_1e-16_ohm_m2": null}, "structure": {"cell": {"a": 12.602, "b": 4.668, "c": 5.512, "beta": 101.16}, "sites": [["Pd", "8f", 0.1501, 0.2411, 0.2915], ["O", "8f", 0.1996, 0.1055, 0.6381], ["F", "4e", 0, 0.0677, 0.25], ["F", "8f", 0.0978, 0.4124, 0.9526]], "relaxed_in": "r²SCAN", "starting_structure": "a guess, made by putting other elements into another crystal's structure, and relaxing or resizing it with learned potentials"}, "ground_state": {"method": "r²SCAN", "program": "dft", "energy_above_hull_meV_per_atom": 0, "magnetic_order": "antiferromagnetic"}, "notes_on_the_results": {"notes": ["The plasma frequency is 1.83 eV along b, 1.76 along c and 0.25 normal to the bc plane, with a root mean square of 1.47. On their own k-mesh, these sums have 0.19 states per eV and atom at the Fermi level.", "The resistivity times λ is 35.2 × 10⁻¹⁶ Ω m² along b, 39.0 along c and 1600 normal to the bc plane, with a harmonic mean of 54.9. A product of over 999 isn't given as a value, since it is only rough, and the k-mesh's noise can make it far too low.", "In this method it has few carriers, whose number rests on a slight overlap of the bands, so these figures are only rough."]}, "run_times": {"this_property": ["r²SCAN single point with band energies, 11 runs (28 atoms, 324 k-points, spin-polarised): from 49 s (bands at 76 k-points) to 2.6 min (bands at 320 k-points) on 16 vCPUs (AMD EPYC), summing to 17 min.", "BoltzTraP2, band interpolation and Boltzmann transport, 4 runs (28 atoms, 12 bands): from 4 s (76 irreducible k-points) to 11 s (1,358 irreducible k-points) on 4 vCPUs (AMD EPYC), summing to 25 s.", "Together these used 4.6 vCPU-hours."]}}